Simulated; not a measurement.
{"formula": "Cs2KThAt6", "space_group": "P4/mmm", "property": "relaxed structure and formation energy", "method": {"name": "r²SCAN+rVV10", "program": "our DFT code", "known_error": "On compounds with a large volume per atom in our tests, it missed measured formation enthalpies by 0.06 eV per atom and volumes by 1.7% on average."}, "notes": ["A learned potential took the relaxation's first steps, and DFT finished it. No distortion of lower symmetry was looked for, except any that an order of spins or orbitals brings, so the crystal may be unstable against one.", "The values with spin–orbit coupling rest on a further run, with no atom moved and the spins started along c. All the others leave it out. In our tests on ThN and ThTe, the coupling raised the formation energy by 0.01 eV per atom in our DFT code, but by 0.06 and 0.03 in VASP.", "The hull is built from a list of measured and predicted phases of these elements, in the same method. Most of those were relaxed by a learned potential and then loosely by DFT, which in a few left the potential's cell as it was.", "The states at the Fermi level are averaged over about 0.1 eV.", "A label such as K1 counts that element's sites, in the structure's order.", "Nearly all the compounds of At from which the hull is built are copies of like elements' compounds, so a missing competing phase is likelier than usual.", "Spin–orbit coupling, left out unless a result names it, is strong in At. In our r²SCAN tests it raised four astatides' formation energies by 0.2 eV per At atom, lowered KAtF₄'s by as much, and narrowed the astatides' gaps by up to 0.9 eV.", "r²SCAN+rVV10 can give a metal moments that are too large, or that the real one lacks, and can choose the wrong order."], "caution": "Some of these results are doubtful; see the notes after them.", "structure": {"cell": {"a": 9.21, "c": 13.007}, "sites": [["Cs", "4i", 0, 0.5, 0.2321], ["K", "1a", 0, 0, 0], ["K", "1d", 0.5, 0.5, 0.5], ["Th", "1b", 0, 0, 0.5], ["Th", "1c", 0.5, 0.5, 0], ["At", "2g", 0, 0, 0.2556], ["At", "2h", 0.5, 0.5, 0.2437], ["At", "4j", 0.2549, 0.2549, 0], ["At", "4k", 0.2435, 0.2435, 0.5]], "relaxed_in": "r²SCAN+rVV10", "before_relaxation": {"source": "a guess, made by putting other elements into another crystal's structure, with its cell estimated from like compounds, by learned potentials and a fit to DFT's volumes", "space_group": "Fm-3m", "cell": {"a": 13.241}, "sites": [["Cs", "8c", 0.25, 0.25, 0.25], ["K", "4a", 0, 0, 0], ["Th", "4b", 0.5, 0.5, 0.5], ["At", "24e", 0.2625, 0, 0]]}}, "values": {"formation_energy_eV_per_atom": -1.223, "energy_above_hull_meV_per_atom": 170, "band_gap_eV": 0.0, "states_at_fermi_level_per_eV_per_atom": 0.55, "unenhanced_sommerfeld_coefficient_mJ_per_K2_per_mol_of_atoms": 1.29, "density_g_per_cm3": 5.41, "volume_Å3_per_atom": 55.17, "magnetic_order": "ferromagnetic", "kind_of_order_is_decided_in_this_method": false, "net_moment_μB_per_formula_unit": 1.0, "formation_energy_with_spin_orbit_eV_per_atom": -1.108, "band_gap_with_spin_orbit_eV": 0.0, "states_at_fermi_level_with_spin_orbit_per_eV_per_atom": 0.42, "dimensions_of_bonding": 3, "is_polar": false, "nearest_neighbours_Å": {"Th–At": 3.17, "K–At": 3.32, "Cs–At": 4.44}, "neighbours": {"Cs": "12 At at 4.44 to 4.77 Å [CsAt₁₂ cuboctahedron]", "K1 and K2": "6 At at 3.32 to 3.34 Å [KAt₆ octahedron]", "Th1 and Th2": "6 At at 3.17 to 3.19 Å [ThAt₆ octahedron]", "At1, At2, At3 and At4": "1 Th at 3.17 to 3.19 Å, 1 K at 3.32 to 3.34 Å and 4 Cs at 4.44 to 4.77 Å"}, "lowest_mixture_of_other_formulas": [{"formula": "Cs2ThAt6", "space_group": "Fm-3m", "share_of_atoms": 0.675, "formation_energy_eV_per_atom": -1.383, "structure_is_by_analogy": true}, {"formula": "KAt", "space_group": "Fm-3m", "share_of_atoms": 0.2, "formation_energy_eV_per_atom": -1.491, "structure_is_by_analogy": true}, {"formula": "CsAt", "space_group": "Pm-3m", "share_of_atoms": 0.1, "formation_energy_eV_per_atom": -1.614, "structure_is_by_analogy": true}, {"formula": "Th", "share_of_atoms": 0.025}], "energy_above_that_mixture_meV_per_atom": 170}, "notes_on_the_results": {"notes": ["The crystal's relaxation began in space group Fm-3m with 10 atoms in the primitive cell, and didn't keep that symmetry.", "The formation energy is relative to bcc Cs, bcc K, fcc Th and solid At₂ (a calculated form, as the solid has never been made).", "Another structure of this formula, one built by analogy with a form of Cs₂KCeI₆, in space group Fm-3m, lies 1 meV per atom above the crystal, which counts as a tie, and has nearly the same volume.", "Astatine and thorium have no stable isotopes, so this crystal is radioactive.", "The magnetic order is undecided, since no other order was obtained on this structure."]}, "run_times": {"relaxation_and_ground_state": ["The learned potential PET-MAD, first guess at the structure, which DFT may not use (10 atoms): 18 s on 4 vCPUs (AMD EPYC).", "Our DFT code, r²SCAN+rVV10 single point, 5 runs (10 atoms): from 33 s (5×5×5 k-mesh, light settings) to 1.9 min (128 k-points, spin-polarised, light settings) on 4 vCPUs (Intel Xeon), summing to 7.2 min.", "Our DFT code, r²SCAN+rVV10 single point, 4 runs (spin-polarised, light settings): from 35 s (10 atoms, 256 k-points) to 8.3 min (40 atoms, 64 k-points) on 16 vCPUs (Intel Xeon), summing to 11 min.", "Our DFT code, r²SCAN+rVV10 relaxation, 4 runs (spin-polarised): from 57 s (10 atoms, 6×6×6 k-mesh, 2 steps) to 19 min (20 atoms, 36 k-points, 16 steps) on 16 vCPUs, summing to 30 min.", "Our DFT code, r²SCAN+rVV10 single point with band energies, 2 runs (20 atoms, 108 k-points, spin-polarised): 2.5 min (bands at 5 k-points) and 11 min (bands at 64 k-points) on 16 vCPUs.", "Our DFT code, r²SCAN+rVV10 single point with density of states (20 atoms, 32 k-points, 256-point k-mesh for the density of states, spin-polarised): 7.6 min on 16 vCPUs (Intel Xeon).", "Our DFT code, r²SCAN+rVV10+SOC single point with density of states (20 atoms, 32 k-points, 256-point k-mesh for the density of states): 74 min on 16 vCPUs (Intel Xeon).", "Together these used 37 vCPU-hours."]}}